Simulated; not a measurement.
{"material": "P6₃/mmc AlTi₄N₃(0001) on Pbcm CaNb₂O₄(010)", "family": "metals on semiconductors and insulators", "design": {"substrate": "CaNb2O4", "film": "AlTi4N3", "fit": 1}, "method": "One abrupt interface between two stoichiometric slabs in vacuum, at 0 K, with the film strained to the substrate. Indices are on the axes of each space group's standard setting. Each crystal was relaxed beforehand in r²SCAN+rVV10 in VASP. The learned potential PET-MAD ranked its faces and endings, and with D3 chose the arrangement, and but for magnetic metals and some other magnets set the film's thinning and inner displacements and each slab's far face, which DFT holds as they are. r²SCAN+rVV10 in our DFT code (PAW, 480 eV, dipole correction) relaxed up to 6 Å on each side of the interface, and the same atoms of each slab alone, for up to three pairs of endings. The values are those of the pair with the highest work of separation less the cost of its two cuts, which is the potential's less what the bare slabs gain in DFT. Band edges are those of the unstrained bulk crystals in HSE06, plus any spin–orbit shift from r²SCAN in VASP, lined up by the atoms' potentials in each slab's middle, and followed to the interface along any field there.", "check_against_measurements": {"summary": "The barriers were compared with published measurements on 249 pairs, whatever face was measured and with a pair's two barriers related by its measured gap, and were 0.45 eV off for electrons and 0.53 for holes (root mean square), with the largest misses on wide gaps. Their differences between two substrates under one metal beat predicting none, though for electrons only narrowly without the gaps of over 5 eV, but those between two metals on one substrate didn't: they were 0.44 eV off against 0.38, though 70% of those measured at 0.2 eV or more had the right sign. The works were compared with those of 62 pairs, mostly from liquid drops on ceramics or glass and then raised by 28% (the median by which the solid metals' calculated surface energies exceed their liquids' measured surface tensions), and were 0.76 J/m² too high on average, most of all on nitrides, SiC and diamond, and their differences were worse than predicting none (1.04 against 0.54 J/m²). The dipole is unchecked. Where two metals' barriers were calculated to differ by 0.65 eV or more, the measured difference was typically a third of that, so a ranking of metals is the calculation's, and may not hold in real contacts. The 25 electron barriers that were calculated at 0.6 eV or less, with 1.5 eV or more for holes, were 0.5 eV too low on average. About a fifth of the library was added after this comparison: most of its magnets, ordered alloys and semimetals, every crystal of over 24 atoms, and those with Pr, Nd or a noble gas. Eleven electron barriers with those metals, seven of them Cr's, were then 0.77 eV off, or 0.43 without Cr on BN, which was 2.2 eV too low. Three more were stopped unfinished.", "properties": {"electron barrier": {"bar": "missed, with an error in a change of substrate of 0.63 eV, against a bar of 0.40 and 1.31 for predicting no change", "least_change_taken_as_resolved": "0.65 eV"}, "hole barrier": {"bar": "missed, with an error in a change of substrate of 0.80 eV, against a bar of 0.40 and 1.71 for predicting no change", "least_change_taken_as_resolved": "0.8 eV"}}, "failed": {"a barrier's change between two metals on one substrate": "an error of 0.44 eV, against a bar of 0.40 and 0.38 for predicting no change", "work of separation": "an error in a change of 1.04 J/m², against a bar of 0.45 and 0.54 for predicting no change"}}, "known_limit": "Against measurements of liquid metals on crystals with a gap, this method's works of separation did worse than predicting no change. They are those of ideal, clean faces, and can be many times the measured ones, above all on diamond, SiC and nitrides.", "warnings": ["Only those faces of CaNb₂O₄ that have small cells were tried, so it may have one of lower energy.", "Nothing tests how far the two crystals would react in time, or whether this interface could be grown. Other faces, endings or oxygen contents can give very different values."], "caution": "Some of these results are doubtful; see the notes after them.", "substrate": {"formula": "CaNb2O4", "space_group": "Pbcm", "lattice_lengths_A": [5.048, 11.88, 5.831], "face": "(010)", "cells_in_the_ending": 1, "outer_planes_before_relaxing": "Ca, O₄ at 1.6 Å, Nb₄ at 2.9 Å (the cut goes through a plane of Ca₂, and leaves it partly filled, with Ca)", "on_the_relaxed_bare_face": "each element's outermost atom lies at a depth of 0.0 Å for Ca, 1.4 Å for O and 2.7 Å for Nb", "hse06_gap_eV": 2.09, "r2scan_rvv10_gap_without_spin_orbit_coupling_eV": 1.5, "spin_orbit_coupling_included": true, "bare_ionisation_energy_eV": 2.35, "bare_electron_affinity_eV": 0.25}, "film": {"formula": "AlTi4N3", "space_group": "P6_3/mmc", "lattice_lengths_A": [2.978, 2.978, 23.392], "face": "(0001)", "cells_in_the_ending": 1, "outer_planes_before_relaxing": "Ti, N at 1.2 Å, Ti at 2.4 Å", "on_the_relaxed_bare_face": "each element's outermost atom lies at a depth of 0.0 Å for Ti, 1.1 Å for N and 9.5 Å for Al", "note": "The lattice lengths are the unstrained crystal's, and the bare levels the strained film's.", "bare_work_function_eV": 4.92}, "fit": "4 cells of AlTi₄N₃(0001) on 1 of CaNb₂O₄(010), with [1-100] along [100], in 29.4 Å² and 88 atoms; the film is strained by −2.1% and −2.1% in the plane and +1.5% along its normal", "values": {"electron_barrier_eV": 2.06, "hole_barrier_eV": 0.03, "work_of_separation_J_per_m2": 1.16, "shortest_distance_across_A": 3.48, "interface_dipole_eV": 2.6}, "standard_errors": {"electron_barrier_eV": 0.2, "hole_barrier_eV": 0.2, "interface_dipole_eV": 0.2}, "definitions": {"electron_barrier_eV": "The substrate's conduction edge less the Fermi level.", "hole_barrier_eV": "The Fermi level less the substrate's valence edge.", "work_of_separation_J_per_m2": "The energy to part the interface into two relaxed slabs, with the film still strained.", "shortest_distance_across_A": "The shortest distance between an atom of the substrate and one of the film.", "interface_dipole_eV": "How far joining raises the film's levels against the substrate's, from where a common vacuum level puts them.", "standard_errors": "Rough allowances for tied endings, a field in a slab, charge in r²SCAN's bands or a semimetal's gap on the k-mesh. They aren't statistical, and leave out the method's own error."}, "search": ["the learned potential PET-MAD, with D3's dispersion, relaxed 64 placings of 4 pairs of endings, and has a work of separation of 1.50 J/m² for this one", "CaNb₂O₄ ends, before relaxing and in one cell of its face, in Ca, O₄ at 1.6 Å, Nb₄ at 2.9 Å (the cut goes through a plane of Ca₂, and leaves it partly filled, with Ca)", "AlTi₄N₃ ends, before relaxing and in one cell of its face, in Ti, N at 1.2 Å, Ti at 2.4 Å"], "other_endings": ["in the same DFT with CaNb₂O₄ ending in Ca, O₄ at 1.7 Å, Nb₄ at 3.0 Å (the cut goes through a plane of Ca₂, and leaves it partly filled, with Ca), which ranks 0.09 J/m² behind: electron barrier 2.08 eV, hole barrier 0.02 eV, dipole +2.49 eV and work of separation 1.21 J/m², with a bare ionisation energy of 2.45 eV for CaNb₂O₄ and Ti–Ca nearest across (its joined cell's furthest atom, of Ca, moved 0.22 Å; less sure, for charge in r²SCAN's own bands and states deep in a bare slab's gap)", "in the same DFT with AlTi₄N₃ ending in Al, Ti at 2.2 Å, which ranks 0.43 J/m² behind: electron barrier 2.05 eV, hole barrier 0.04 eV, dipole +1.70 eV and work of separation 0.80 J/m², with a bare work function of 4.01 eV for AlTi₄N₃ and Al–Ca nearest across (its joined cell's furthest atom, of Ca, moved 0.20 Å; less sure, for charge in r²SCAN's own bands and states deep in a bare slab's gap)"], "bonding": "shortest distance across 3.48 Å (Ti–Ca, the film's atom first); contacts within 1.17 times their covalent radii and 0.7 Å of both atoms' shortest: Ti–Ca 10.2 per nm² at 3.48–3.58 Å", "structure": {"cell_A": [[5.048, 0.0, 0.0], [0.0, 5.831, 0.0], [0.0, 0.0, 50.4]], "symbols": "Ca O O O O Nb Nb Nb Nb O O O O Ca Ca O O O O Nb Nb Nb Nb O O O O Ca Ca O O O O Nb Nb Nb Nb O O O O Ca Ca O O O O Nb Nb Nb Nb O O O O Ca Al Ti N Ti N Ti N Ti Al Ti N Ti N Ti N Ti Al Ti N Ti N Ti N Ti Al Ti N Ti N Ti N Ti", "substrate_atoms": 56, "positions_from_the_learned_potential_A": [[0.89, 4.37, 7.34], [0.05, 2.9, 8.7], [0.05, 0.01, 8.7], [2.58, 4.37, 8.69], [2.55, 1.45, 8.77], [4.24, 4.37, 9.98], [1.74, 0.01, 10.02], [1.74, 2.9, 10.02], [4.23, 1.46, 9.99], [2.57, 4.37, 11.29], [2.59, 1.46, 11.31], [0.02, 2.92, 11.33], [0.02, 5.82, 11.33], [0.97, 1.46, 12.92], [4.08, 4.37, 13.01], [5.01, 2.89, 14.6], [5.01, 0.03, 14.6], [2.49, 4.37, 14.62], [2.46, 1.46, 14.67], [0.8, 4.37, 15.89], [3.31, 0.0, 15.93], [3.31, 2.92, 15.93], [0.8, 1.46, 15.98], [2.46, 4.37, 17.2], [2.49, 1.46, 17.24], [5.01, 2.94, 17.27], [5.01, 5.8, 17.27], [4.08, 1.46, 18.86], [0.97, 4.37, 18.94], [0.04, 2.89, 20.54], [0.04, 0.03, 20.54], [2.56, 4.37, 20.56], [2.59, 1.46, 20.61], [4.24, 4.37, 21.83], [1.74, 0.0, 21.87], [1.74, 2.92, 21.87], [4.24, 1.46, 21.92], [2.59, 4.37, 23.14], [2.56, 1.46, 23.18], [0.04, 2.94, 23.21], [0.04, 5.8, 23.21], [0.97, 1.46, 24.8], [4.08, 4.37, 24.88], [5.02, 2.9, 26.47], [5.02, 0.01, 26.47], [2.46, 4.37, 26.49], [2.47, 1.46, 26.51], [0.82, 4.37, 27.81], [3.31, 5.82, 27.78], [3.31, 2.92, 27.78], [0.81, 1.46, 27.82], [2.49, 4.37, 29.03], [2.49, 1.46, 29.07], [4.99, 2.91, 29.05], [4.99, 0.01, 29.05], [4.16, 1.46, 30.68], [0.67, 4.37, 43.06], [4.87, 2.92, 40.82], [1.51, 2.92, 39.65], [0.66, 4.38, 38.43], [4.87, 2.92, 37.16], [1.51, 2.92, 35.89], [0.67, 4.37, 34.67], [4.87, 2.92, 33.55], [0.67, 1.45, 43.06], [4.87, 0.0, 40.82], [1.51, 0.0, 39.65], [0.66, 1.46, 38.43], [4.87, 5.83, 37.16], [1.51, 5.82, 35.89], [0.65, 1.46, 34.68], [4.87, 5.82, 33.55], [3.2, 5.83, 43.06], [2.35, 4.37, 40.82], [4.03, 4.37, 39.65], [3.19, 0.0, 38.43], [2.35, 4.37, 37.16], [4.01, 4.37, 35.91], [3.19, 0.0, 34.66], [2.36, 4.37, 33.42], [3.2, 2.91, 43.06], [2.35, 1.46, 40.82], [4.03, 1.46, 39.65], [3.19, 2.92, 38.43], [2.35, 1.46, 37.17], [4.02, 1.46, 35.92], [3.19, 2.92, 34.66], [2.33, 1.46, 33.51]], "relaxed_positions_A": [[0.89, 4.37, 7.34], [0.05, 2.9, 8.7], [0.05, 0.01, 8.7], [2.58, 4.37, 8.69], [2.55, 1.45, 8.77], [4.24, 4.37, 9.98], [1.74, 0.01, 10.02], [1.74, 2.9, 10.02], [4.23, 1.46, 9.99], [2.57, 4.37, 11.29], [2.59, 1.46, 11.31], [0.02, 2.92, 11.33], [0.02, 5.82, 11.33], [0.97, 1.46, 12.92], [4.08, 4.37, 13.01], [5.01, 2.89, 14.6], [5.01, 0.03, 14.6], [2.49, 4.37, 14.62], [2.46, 1.46, 14.67], [0.8, 4.37, 15.89], [3.31, 0.0, 15.93], [3.31, 2.92, 15.93], [0.8, 1.46, 15.98], [2.46, 4.37, 17.2], [2.49, 1.46, 17.24], [5.01, 2.94, 17.27], [5.01, 5.8, 17.27], [4.08, 1.46, 18.86], [0.97, 4.37, 18.94], [0.04, 2.89, 20.54], [0.04, 0.03, 20.54], [2.56, 4.37, 20.56], [2.59, 1.46, 20.61], [4.24, 4.37, 21.83], [1.74, 0.0, 21.87], [1.74, 2.92, 21.87], [4.24, 1.46, 21.92], [2.59, 4.37, 23.14], [2.56, 1.46, 23.18], [0.04, 2.94, 23.21], [0.04, 5.8, 23.21], [0.97, 1.46, 24.8], [4.08, 4.37, 24.88], [5.01, 2.9, 26.46], [5.01, 0.01, 26.46], [2.46, 4.37, 26.49], [2.45, 1.46, 26.52], [0.8, 4.37, 27.81], [3.3, 5.82, 27.77], [3.3, 2.92, 27.77], [0.8, 1.46, 27.82], [2.48, 4.37, 28.99], [2.5, 1.46, 29.06], [4.97, 2.9, 29.06], [4.97, 0.02, 29.06], [4.15, 1.46, 30.61], [0.66, 4.37, 43.21], [4.87, 2.91, 40.97], [1.5, 2.92, 39.8], [0.66, 4.37, 38.58], [4.86, 2.92, 37.33], [1.5, 2.92, 36.04], [0.67, 4.37, 34.81], [4.86, 2.9, 33.7], [0.66, 1.45, 43.21], [4.87, -0.0, 40.97], [1.5, -0.0, 39.8], [0.66, 1.46, 38.58], [4.86, 5.83, 37.33], [1.5, 5.82, 36.04], [0.65, 1.46, 34.84], [4.86, 5.84, 33.7], [3.19, 5.82, 43.21], [2.34, 4.37, 40.97], [4.02, 4.37, 39.8], [3.18, 0.0, 38.58], [2.34, 4.37, 37.32], [4.03, 4.37, 36.04], [3.18, -0.0, 34.82], [2.35, 4.37, 33.64], [3.19, 2.91, 43.21], [2.34, 1.46, 40.97], [4.02, 1.46, 39.8], [3.18, 2.92, 38.58], [2.34, 1.46, 37.33], [4.02, 1.46, 36.05], [3.18, 2.92, 34.82], [2.33, 1.46, 33.69]], "largest_force_eV_per_A": 0.056}, "notes_on_the_results": {"warnings": ["Alone, the slab of CaNb₂O₄ has states deep in its gap, as a face that isn't fully reconstructed does. Its bare levels, the dipole and the work may therefore be far from a real surface's, and so may the line-up where the crystals hardly bond.", "The Fermi level has reached r²SCAN's own valence band, whose carriers hold it back, so the barriers are less sure. The edges are read just behind the relaxed atoms."]}, "run_times": ["structure search with the learned potential PET-MAD and D3 (88 atoms): 183 s on 16 vCPUs (AMD EPYC).", "r²SCAN+rVV10 potentials and edges of a bulk crystal in our DFT code (28 atoms): 12 s on 16 vCPUs (Intel Xeon).", "HSE06 band edges of a bulk crystal in our DFT code (28 atoms): 9 s on 60 vCPUs (AMD EPYC).", "r²SCAN+rVV10 relaxation of a slab in our DFT code, 5 runs (56 to 88 atoms): 219 to 2,594 s each on 16 vCPUs (AMD EPYC).", "r²SCAN+rVV10 single point of a slab in our DFT code, 5 runs (56 to 88 atoms): 213 to 1,322 s each on 16 vCPUs (AMD EPYC, Intel Xeon).", "r²SCAN+rVV10 relaxation of a slab in our DFT code, 2 runs (32 atoms): 19 to 71 s each on 16 vCPUs (AMD EPYC, Intel Xeon).", "r²SCAN+rVV10 single point of a slab in our DFT code, 2 runs (32 atoms): 10 to 24 s each on 16 vCPUs (AMD EPYC)."]}